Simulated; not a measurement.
{"formula": "TlLaCr2O8", "space_group": "P4/nnc", "property": "band gap", "method": {"name": "HSE06, without phonons or spin–orbit coupling, but for the values that name the coupling", "program": "dft", "known_error": "We have no test on chromates, and in our tests on 35 oxides of other early transition metals with wide gaps, HSE06 lay 1.0 eV above the measured edge of absorption on average."}, "notes": ["The chromate ion also absorbs light below this gap, by an excitation within the ion, so the gap is no edge of absorption.", "The change that spin–orbit coupling makes to the gap is from HSE06 made self-consistent with it."], "values": {"band_gap_eV": 3.75, "gap_type": "direct", "valence_top_at": "Γ", "conduction_bottom_at": "Γ", "least_direct_gap_eV": 3.75, "band_gap_with_spin_orbit_eV": 3.75, "least_direct_gap_with_spin_orbit_eV": 3.75}, "structure": {"origin_choice": 2, "cell": {"a": 6.32, "c": 9.207}, "sites": [["Tl", "2a", 0.25, 0.25, 0.25], ["La", "2b", 0.25, 0.25, 0.75], ["Cr", "4d", 0.25, 0.75, 0], ["O", "16k", 0.0666, 0.6466, 0.1043]], "relaxed_in": "r²SCAN", "starting_structure": "a guess, made by putting other elements into another crystal's structure, and relaxing or resizing it with learned potentials"}, "ground_state": {"method": "r²SCAN", "program": "dft", "energy_above_hull_meV_per_atom": 0, "band_gap_eV": 2.77, "band_gap_with_spin_orbit_eV": 2.77, "magnetic_order": "none"}, "run_times": {"this_property": ["HSE06 single point (24 atoms, 32 k-points): 11 s on 16 vCPUs (AMD EPYC).", "HSE06 single point with band energies (24 atoms, 18 k-points, bands at 1 k-point): 9 s on 16 vCPUs (AMD EPYC).", "HSE06+SOC single point with band energies (24 atoms, 18 k-points, bands at 1 k-point): 2.0 min on 32 vCPUs (Intel Xeon).", "Together these used 68 vCPU-minutes."]}}